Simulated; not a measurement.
{"formula": "ZrTiNi", "space_group": "Pnma", "property": "Bader charges", "method": {"name": "r²SCAN, with Bader's analysis of the density", "program": "our DFT code", "known_error": "In our tests on over 100 crystals, our DFT code's and VASP's mean charges of an element differed by 0.01 e in the median, and by about 0.3 e at most, in perchlorates, where our DFT code's match a calculation with all the electrons."}, "notes": ["A Bader charge is not an oxidation state: in a salt it's usually smaller, and in an alloy it also counts how the atoms share the space.", "Our own script averages the atoms' charges, and gives any maximum of the density on a bond between two like atoms of a non-metal or metalloid to those atoms.", "Electrons between the atoms, as in an electride, count as an atom's unless the density has a maximum there."], "values": {"mean_charges_e": {"Zr": 1.19, "Ti": 1.08, "Ni": -2.27}, "mean_basin_volumes_Å3": {"Zr": 16.5, "Ti": 11.7, "Ni": 22.3}}, "structure": {"cell": {"a": 6.867, "b": 4.168, "c": 7.057}, "sites": [["Zr", "4c", 0.0314, 0.25, 0.1674], ["Ti", "4c", 0.1437, 0.25, 0.5829], ["Ni", "4c", 0.2887, 0.25, 0.9025]], "relaxed_in": "r²SCAN", "starting_structure": "a guess, made by putting other elements into another crystal's structure, and relaxing or resizing it with learned potentials"}, "ground_state": {"method": "r²SCAN", "program": "our DFT code", "energy_above_hull_meV_per_atom": 0, "magnetic_order": "none"}, "run_times": {"this_property": ["Our DFT code, r²SCAN single point with Bader charges (12 atoms, 450 k-points): 21 s on 16 vCPUs (AMD EPYC)."]}}